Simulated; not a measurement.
{"series": "Adsorption of AlMe3 on layered materials, beyond DFT", "what_changes": "the material", "about": "These values are gathered from the members' own records, and the series may have further members that aren't given here. A pair of members is compared in the methods that have both. The methods disagree on it if two put it in opposite orders, each by more than any stated margin, and it's otherwise too close to tell if one is within that margin. Signs are counted likewise. A percentage is null where the mean size is within the margin. Agreement between methods doesn't show that they're right.", "quantities": [{"quantity": "adsorption energy, in eV", "methods_and_checks": ["Plane-wave PAW DFT, with one adsorbate in a periodic slab's cell. A learned potential proposed the poses, r²SCAN+rVV10 relaxed the best, and the other functionals took its lowest structure, which they relaxed again on metals and left as it was elsewhere, so another form may be lower in them. Each value is for the lowest structure found in which the adsorbate stays whole, counted from the clean slab and the free adsorbate, and is negative for binding. A member that reacted in every start, or in effect in its lowest structure, is missing. Reactions weren't searched for and no barrier was calculated, so a member with no remark on a lower product may be only metastable too. Members can also differ in their cell, as each one's coverage shows, and unlike surfaces in their slab's thickness and in how fully they're ended. The methods beyond DFT are single points on r²SCAN+rVV10's structures. The RPA takes the whole slab and PBEsol's orbitals, and rSE adds renormalised single excitations. A CCSD(T)-corrected value is RPA+rSE's on the slab, or failing that r²SCAN+rVV10's, plus CCSD(T)'s difference from it on a capped cluster."], "members": [{"member": "a free monolayer of h-BN", "note": "0.7 per nm²; Al partly bonded to the surface's N at 2.47 Å; counted from the monomer, though its vapour can be largely dimers; in r²SCAN+rVV10 its class is unchecked against measurements; in CCSD(T) its class is unchecked against measurements", "CCSD(T)-corrected": -0.51, "RPA+rSE": -0.56, "RPA": -0.4, "r²SCAN+rVV10": -0.59, "rev-vdW-DF2": -0.52, "RPBE-D3": -0.48, "HSE06-D3": -0.59, "ωB97M-V": -0.68}, {"member": "a free monolayer of MoS₂", "note": "0.7 per nm²; Al partly bonded to the surface's S at 2.80 Å; counted from the monomer, though its vapour can be largely dimers; in r²SCAN+rVV10 its class is unchecked against measurements; in RPA+rSE its class is unchecked against measurements", "RPA+rSE": -0.55, "RPA": -0.4, "r²SCAN+rVV10": -0.54, "rev-vdW-DF2": -0.51, "RPBE-D3": -0.59, "HSE06-D3": -0.78, "ωB97M-V": -0.61}, {"member": "a free monolayer of WS₂", "note": "0.7 per nm²; Al partly bonded to the surface's S at 2.86 Å; counted from the monomer, though its vapour can be largely dimers; in r²SCAN+rVV10 its class is unchecked against measurements; in RPA+rSE its class is unchecked against measurements", "RPA+rSE": -0.53, "RPA": -0.4, "r²SCAN+rVV10": -0.53, "rev-vdW-DF2": -0.5, "RPBE-D3": -0.6, "HSE06-D3": -0.8, "ωB97M-V": -0.61}, {"member": "a free monolayer of WSe₂", "note": "0.7 per nm²; Al partly bonded to the surface's Se at 2.97 Å; counted from the monomer, though its vapour can be largely dimers; in r²SCAN+rVV10 its class is unchecked against measurements; in RPA+rSE its class is unchecked against measurements", "RPA+rSE": -0.52, "RPA": -0.41, "r²SCAN+rVV10": -0.54, "rev-vdW-DF2": -0.49, "RPBE-D3": -0.63, "HSE06-D3": -0.83, "ωB97M-V": -0.62}], "agreement": {"margin": 0.05, "all methods": {"on_each_member's_sign": {"agree": 4, "disagree": 0}, "on_each_pair's_order": {"agree": 0, "disagree": 3, "too_close_to_tell": 3}}, "RPA against RPA+rSE": {"on_each_member's_sign": {"agree": 4, "disagree": 0}, "on_each_pair's_order": {"agree": 0, "disagree": 0, "too_close_to_tell": 6}, "mean_difference": 0.138, "mean_absolute_difference_as_percent_of_the_mean_size": 25.5, "mean_absolute_difference_in_changes_between_members_as_percent_of_their_mean_size": null}, "r²SCAN+rVV10 against RPA+rSE": {"on_each_member's_sign": {"agree": 4, "disagree": 0}, "on_each_pair's_order": {"agree": 0, "disagree": 0, "too_close_to_tell": 6}, "mean_difference": -0.01, "mean_absolute_difference_as_percent_of_the_mean_size": 2.8, "mean_absolute_difference_in_changes_between_members_as_percent_of_their_mean_size": null}, "rev-vdW-DF2 against RPA+rSE": {"on_each_member's_sign": {"agree": 4, "disagree": 0}, "on_each_pair's_order": {"agree": 0, "disagree": 0, "too_close_to_tell": 6}, "mean_difference": 0.035, "mean_absolute_difference_as_percent_of_the_mean_size": 6.5, "mean_absolute_difference_in_changes_between_members_as_percent_of_their_mean_size": null}, "RPBE-D3 against RPA+rSE": {"on_each_member's_sign": {"agree": 4, "disagree": 0}, "on_each_pair's_order": {"agree": 0, "disagree": 0, "too_close_to_tell": 6}, "mean_difference": -0.035, "mean_absolute_difference_as_percent_of_the_mean_size": 13.9, "mean_absolute_difference_in_changes_between_members_as_percent_of_their_mean_size": null}, "HSE06-D3 against RPA+rSE": {"on_each_member's_sign": {"agree": 4, "disagree": 0}, "on_each_pair's_order": {"agree": 0, "disagree": 0, "too_close_to_tell": 6}, "mean_difference": -0.21, "mean_absolute_difference_as_percent_of_the_mean_size": 38.9, "mean_absolute_difference_in_changes_between_members_as_percent_of_their_mean_size": null}, "ωB97M-V against RPA+rSE": {"on_each_member's_sign": {"agree": 4, "disagree": 0}, "on_each_pair's_order": {"agree": 0, "disagree": 0, "too_close_to_tell": 6}, "mean_difference": -0.09, "mean_absolute_difference_as_percent_of_the_mean_size": 16.7, "mean_absolute_difference_in_changes_between_members_as_percent_of_their_mean_size": null}}}]}